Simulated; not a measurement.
{"series": "Adsorption of OH on F-ended (0001) faces of semiconductors", "what_changes": "the compound", "about": "These values are gathered from the members' own records, and the series may have further members that aren't given here. A pair of members is compared in the methods that have both. The methods disagree on it if two put it in opposite orders, each by more than any stated margin, and it's otherwise too close to tell if one is within that margin. Signs are counted likewise. A percentage is null where the mean size is within the margin. Agreement between methods doesn't show that they're right.", "quantities": [{"quantity": "adsorption energy, in eV", "methods_and_checks": ["Plane-wave PAW DFT, with one adsorbate in a periodic slab's cell. A learned potential proposed the poses, r²SCAN+rVV10 relaxed the best, and the other functionals took its lowest structure, which they relaxed again on metals and left as it was elsewhere, so another form may be lower in them. Each value is for the lowest structure found in which the adsorbate stays whole, counted from the clean slab and the free adsorbate, and is negative for binding. A member that reacted in every start, or in effect in its lowest structure, is missing. Reactions weren't searched for and no barrier was calculated, so a member with no remark on a lower product may be only metastable too. Members can also differ in their cell, as each one's coverage shows, and unlike surfaces in their slab's thickness and in how fully they're ended."], "members": [{"member": "AlN(0001), with three F for every four top Al atoms", "note": "1.0 per nm²; O bonded to the surface's Al at 1.83 Å, hydrogen-bonded, with 1 Al–N bond of the slab opened; its class is unchecked against measurements", "r²SCAN+rVV10": -2.55, "rev-vdW-DF2": -2.43, "RPBE-D3": -2.09, "HSE06-D3": -2.25, "ωB97M-V": -2.33}, {"member": "GaN(0001), with three F for every four top Ga atoms", "note": "1.0 per nm²; O bonded to the surface's Ga at 2.07 Å, with 2 Ga–F bonds of the slab opened; this state may have a partly filled band, so its energy may depend more than usual on the coverage; its class is unchecked against measurements; its own record has a doubt", "r²SCAN+rVV10": -2.16, "rev-vdW-DF2": -2.34, "RPBE-D3": -1.83, "HSE06-D3": -1.18}, {"member": "fluorinated wurtzite ZnO(0001), with 5.6 bridging F per nm²", "note": "0.9 per nm²; O bonded to the surface's Zn at 2.09 Å; on a denser k-mesh than usual; this state may have a partly filled band, so its energy may depend more than usual on the coverage; its class is unchecked against measurements; its own record has a doubt", "r²SCAN+rVV10": -1.87, "rev-vdW-DF2": -2.06, "RPBE-D3": -1.86}], "agreement": {"margin": 0.05, "all methods": {"on_each_member's_sign": {"agree": 3, "disagree": 0}, "on_each_pair's_order": {"agree": 2, "disagree": 0, "too_close_to_tell": 1}}, "rev-vdW-DF2 against r²SCAN+rVV10": {"on_each_member's_sign": {"agree": 3, "disagree": 0}, "on_each_pair's_order": {"agree": 3, "disagree": 0}, "mean_difference": -0.0833, "mean_absolute_difference_as_percent_of_the_mean_size": 7.4, "mean_absolute_difference_in_changes_between_members_as_percent_of_their_mean_size": 45.6}, "RPBE-D3 against r²SCAN+rVV10": {"on_each_member's_sign": {"agree": 3, "disagree": 0}, "on_each_pair's_order": {"agree": 2, "disagree": 0, "too_close_to_tell": 1}, "mean_difference": 0.267, "mean_absolute_difference_as_percent_of_the_mean_size": 12.2, "mean_absolute_difference_in_changes_between_members_as_percent_of_their_mean_size": 66.2}, "HSE06-D3 against r²SCAN+rVV10": {"on_each_member's_sign": {"agree": 2, "disagree": 0}, "on_each_pair's_order": {"agree": 1, "disagree": 0}, "mean_difference": 0.64, "mean_absolute_difference_as_percent_of_the_mean_size": 27.2, "mean_absolute_difference_in_changes_between_members_as_percent_of_their_mean_size": 174.4}}}]}